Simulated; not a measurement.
{"title": "A surface atom desorbs with its end groups (the surface: Ge(111), with one Cl on each top Ge atom; the site: 1; the atom's end groups: Cl₂; the atom's bonds to the solid: 2; the earlier steps: 1 × Cl₂; what leaves with it: Cl₂)", "sort": "a surface atom desorbs with its end groups", "series": [{"series": "A surface atom desorbs with its end groups (the atom's end groups: Cl₂; the atom's bonds to the solid: 2; the earlier steps: 1 × Cl₂; what leaves with it: Cl₂)", "what_changes": "the surface and its site", "here": "Ge(111), with one Cl on each top Ge atom; site 1; (*Ge)₂GeCl₂"}, {"series": "A surface atom desorbs with its end groups (the surface: Ge(111), with one X on each top Ge atom; the site: 1; the atom's end groups: X₂; the atom's bonds to the solid: 2; the earlier steps: 1 × X₂; what leaves with it: X₂)", "what_changes": "the halogen X", "here": "Cl"}], "method": "The structures were to be converged with r²SCAN+rVV10 on a slab, in the DFT code, after any search for them with a learned potential.", "no_result": "The step wasn't searched, since the product of the earlier step (*Ge)₃GeCl + Cl₂(g) → (*Ge)₂GeCl₂ + *GeCl rearranged as it relaxed. ", "run_times": ["search for the lowest product with the learned potential PET-MAD and D3(BJ), 2 runs (74 atoms): 230 to 250 s each on 16 vCPUs (AMD EPYC).", "r²SCAN+rVV10 relaxation, with the learned potential PET-MAD choosing the steps, 3 runs (72 to 74 atoms): 84 to 90 s each on 16 vCPUs (AMD EPYC, Intel Xeon).", "r²SCAN+rVV10 single point, with a search for lower electronic states, 3 runs (72 to 74 atoms): 91 to 204 s each on 16 vCPUs (AMD EPYC, Intel Xeon).", "r²SCAN+rVV10 relaxation of a molecule in the DFT code, with the learned potential PET-MAD choosing the steps (2 atoms): 10 s on 8 vCPUs (AMD EPYC).", "r²SCAN+rVV10 single point of a molecule in the DFT code, with a search for lower electronic states (2 atoms): 13 s on 8 vCPUs (AMD EPYC)."]}